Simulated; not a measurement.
{"formula": "Pd(AsF6)2", "space_group": "P-1", "property": "orbital make-up of the electronic states", "method": {"name": "r²SCAN+rVV10, with Löwdin's projections of the states", "program": "our DFT code", "known_error": "In our tests on 61 crystals, our DFT code and VASP agreed within 0.05 eV on a centre and 1 point on a share nine times in ten, but another choice of orbitals often changes a share by 10 to 60% of itself, and typically moves a centre by 0.1 eV, or by 0.3 for an early metal's d and 0.7 for a metal's p."}, "notes": ["Our DFT code projects the states on free atoms' orbitals, made orthogonal by Löwdin's method, and our own script averages over energy, so counts and shares are approximate.", "A shell's centre is the mean energy of the middle 80% of its filled states, over all its element's atoms, and its marks are the means around their 10% and 90% points. Its count includes its share of the bonds, so a formally empty shell has one too.", "What a shell has below the lowest energy that is counted, as in the 2s bands of N, O and F, is left out, so its count can be short.", "Energies are from the valence-band top, and states are counted down to −12 eV, or −17 for As 4s. A shell may have gaps between its marks, so its centre is a mean and needn't be a level. Weight in a distant band can pull a mark far out, and the centre too.", "The shares of the highest filled and the lowest empty state are means over any states that are degenerate with them. Those within 0.3 eV can differ, since a flatter band nearby can outweigh that state.", "The rest of the states lies in shells that aren't named, such as most elements' outer s, or in no orbital, as between the atoms. Most metals' empty p shells aren't projected on, so their neighbours' counts and shares take in part of that weight.", "The remaining notes are on the crystal's structure and ground state.", "A crystal with this formula and space group has been made, but this one began from another, predicted structure, and needn't have the same arrangement of atoms."], "caution": "The crystal's structure or ground state is in some doubt; see the notes after the results.", "structure": {"cell": {"a": 5.056, "b": 5.065, "c": 8.264, "alpha": 86.21, "beta": 76.09, "gamma": 68.38}, "sites": [["Pd", "1a", 0, 0, 0], ["As", "2i", 0.4746, 0.7658, 0.2693], ["F", "2i", 0.2821, 0.2011, 0.9362], ["F", "2i", 0.238, 0.7152, 0.4391], ["F", "2i", 0.2898, 0.1808, 0.6335], ["F", "2i", 0.26, 0.7094, 0.1282], ["F", "2i", 0.2783, 0.1189, 0.2596], ["F", "2i", 0.3293, 0.59, 0.7641]], "relaxed_in": "r²SCAN+rVV10", "starting_structure": "a guess, made by putting other elements into another crystal's structure, and relaxing or resizing it with learned potentials"}, "values": {"filled_shells": {"Pd 4d": {"electrons_per_atom": 8.4, "centre_eV": -1.35, "lower_mark_eV": -5.7, "upper_mark_eV": 0.0}, "As 4s": {"electrons_per_atom": 0.6, "centre_eV": -11.0, "lower_mark_eV": -11.1, "upper_mark_eV": -10.3}, "As 4p": {"electrons_per_atom": 0.9, "centre_eV": -7.17, "lower_mark_eV": -7.8, "upper_mark_eV": -5.2}, "F 2p": {"electrons_per_atom": 5.5, "centre_eV": -4.46, "lower_mark_eV": -7.5, "upper_mark_eV": -2.8}}, "shares_within_0.3_eV_of_the_valence_band_top_percent": {"Pd 4d": 82, "F 2p": 12, "the rest": 6}, "shares_within_0.3_eV_of_the_conduction_band_bottom_percent": {"Pd 4d": 65, "F 2p": 28, "As 4s": 1, "As 4p": 1, "the rest": 6}, "shares_of_the_highest_filled_state_percent": {"Pd 4d": 81, "F 2p": 13, "the rest": 6}, "shares_of_the_lowest_empty_state_percent": {"Pd 4d": 65, "F 2p": 26, "As 4s": 2, "As 4p": 1, "the rest": 6}}, "ground_state": {"method": "r²SCAN+rVV10", "program": "our DFT code", "energy_above_hull_meV_per_atom": 46, "magnetic_order": "none"}, "notes_on_the_results": {"notes": ["The remaining notes are on the crystal's structure and ground state.", "The crystal lies 46 meV per atom above another structure of this formula, one from our own calculations in space group P-1 too, with much the same sites but 4% smaller in volume.", "In our tests on compounds of Rh, Ir, Pd, Pt or Au with oxygen or a halogen, so narrow a gap in r²SCAN+rVV10 was typically 45 to 65% narrower than HSE06's, which may itself be too wide."]}, "run_times": {"this_property": ["Our DFT code, r²SCAN+rVV10 single point with density of states (15 atoms, 168 k-points, 1,008-point k-mesh for the density of states): 48 s on 16 vCPUs (AMD EPYC)."]}}